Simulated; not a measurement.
{"series": "Wet etching by HO₂⁻, keeping its O–O bond, with 3 further water molecules: Si–OSiH₃, with OH or CH₃ on the centre", "what_changes": "the number of CH₃ groups on the centre", "about": "These values are gathered from the members' own records, and the series may have further members that aren't given here. A pair of members is compared in the methods that have both. The methods disagree on it if two put it in opposite orders, each by more than any stated margin, and it's otherwise too close to tell if one is within that margin. Signs are counted likewise. A percentage is null where the mean size is within the margin. Agreement between methods doesn't show that they're right.", "quantities": [{"quantity": "the free-energy barrier at 25 °C, in kJ/mol, as the largest rise from the separate reactants, their complex or an intermediate", "methods_and_checks": ["Each cluster is a free molecule, whose name gives the bond that breaks after a dash, or as atoms 1 and 2 of its SMILES, and one step's rate isn't a film's etch rate. The functionals' values are def2-TZVPD single points by PySCF 2.15.1, in SMD water unless another continuum is named, on B3LYP-D4's structures, which a learned potential proposed, and with B3LYP-D4's vibrations. Any CCSD(T) is Psi4 1.11's DLPNO, with MP2's correction to the basis limit and ωB97M-V's solvation. The separate reactants are the cluster alone, and the etchant with its waters, each at 1 mol/L but for water, which is pure. Every method's barrier is along the path whose top is the lowest found by ωB97M-V, though it may start from a minimum beside that path, and every method's highest free energy is on that same path, which needn't be the lowest by the other methods. These calculations missed their check against measurements. ωB97M-V's barriers are 13 kJ/mol (17%) off on average for molecules in water, and order 49 of 53 clearly different pairs rightly, but its differences are about as far off as the measured ones are large. Against films' etch rates it's 27 kJ/mol (30%) off for Si, Ge and their compounds, and 44 (54%) too low for metals' oxides. It orders only 24 of 35 clear pairs of films rightly, and wrongly makes nitride faster than silica in dilute HF, and Ge slower than Si in H₂O₂."], "members": [{"member": "Si(OH)₃–OSiH₃", "note": "Associative.", "ωB97M-V": 66.1, "PBE0-D3(BJ)": 69.5, "r²SCAN-D4": 64.0, "LC-ωPBE-D3(BJ)": 71.7, "CCSD(T)": 68.2, "ωB97M-V in C-PCM": 60.1}, {"member": "Si(CH₃)(OH)₂–OSiH₃", "note": "Associative.", "ωB97M-V": 64.0, "PBE0-D3(BJ)": 67.7, "r²SCAN-D4": 62.3, "LC-ωPBE-D3(BJ)": 72.3, "ωB97M-V in C-PCM": 60.9}, {"member": "Si(CH₃)₂(OH)–OSiH₃", "note": "Associative.", "ωB97M-V": 66.7, "PBE0-D3(BJ)": 72.8, "r²SCAN-D4": 64.0, "LC-ωPBE-D3(BJ)": 76.5, "ωB97M-V in C-PCM": 62.7}, {"member": "Si(CH₃)₃–OSiH₃", "note": "Associative.", "ωB97M-V": 72.6, "PBE0-D3(BJ)": 81.3, "r²SCAN-D4": 74.5, "LC-ωPBE-D3(BJ)": 83.4, "ωB97M-V in C-PCM": 74.1}], "agreement": {"margin": 4.0, "all methods": {"on_each_member's_sign": {"agree": 4, "disagree": 0}, "on_each_pair's_order": {"agree": 3, "disagree": 0, "too_close_to_tell": 3}}, "PBE0-D3(BJ) against ωB97M-V": {"on_each_member's_sign": {"agree": 4, "disagree": 0}, "on_each_pair's_order": {"agree": 3, "disagree": 0, "too_close_to_tell": 3}, "mean_difference": 5.48, "mean_absolute_difference_as_percent_of_the_mean_size": 8.1, "mean_absolute_difference_in_changes_between_members_as_percent_of_their_mean_size": 69.3}, "r²SCAN-D4 against ωB97M-V": {"on_each_member's_sign": {"agree": 4, "disagree": 0}, "on_each_pair's_order": {"agree": 3, "disagree": 0, "too_close_to_tell": 3}, "mean_difference": -1.15, "mean_absolute_difference_as_percent_of_the_mean_size": 3.1, "mean_absolute_difference_in_changes_between_members_as_percent_of_their_mean_size": 53.8}, "LC-ωPBE-D3(BJ) against ωB97M-V": {"on_each_member's_sign": {"agree": 4, "disagree": 0}, "on_each_pair's_order": {"agree": 3, "disagree": 0, "too_close_to_tell": 3}, "mean_difference": 8.63, "mean_absolute_difference_as_percent_of_the_mean_size": 12.8, "mean_absolute_difference_in_changes_between_members_as_percent_of_their_mean_size": 64.8}, "ωB97M-V in C-PCM against ωB97M-V": {"on_each_member's_sign": {"agree": 4, "disagree": 0}, "on_each_pair's_order": {"agree": 3, "disagree": 0, "too_close_to_tell": 3}, "mean_difference": -2.9, "mean_absolute_difference_as_percent_of_the_mean_size": 5.4, "mean_absolute_difference_in_changes_between_members_as_percent_of_their_mean_size": 88.6}}}, {"quantity": "the path's highest free energy above the separate reactants at 25 °C, in kJ/mol", "methods_and_checks": ["Each cluster is a free molecule, whose name gives the bond that breaks after a dash, or as atoms 1 and 2 of its SMILES, and one step's rate isn't a film's etch rate. The functionals' values are def2-TZVPD single points by PySCF 2.15.1, in SMD water unless another continuum is named, on B3LYP-D4's structures, which a learned potential proposed, and with B3LYP-D4's vibrations. Any CCSD(T) is Psi4 1.11's DLPNO, with MP2's correction to the basis limit and ωB97M-V's solvation. The separate reactants are the cluster alone, and the etchant with its waters, each at 1 mol/L but for water, which is pure. Every method's barrier is along the path whose top is the lowest found by ωB97M-V, though it may start from a minimum beside that path, and every method's highest free energy is on that same path, which needn't be the lowest by the other methods. These calculations missed their check against measurements. ωB97M-V's barriers are 13 kJ/mol (17%) off on average for molecules in water, and order 49 of 53 clearly different pairs rightly, but its differences are about as far off as the measured ones are large. Against films' etch rates it's 27 kJ/mol (30%) off for Si, Ge and their compounds, and 44 (54%) too low for metals' oxides. It orders only 24 of 35 clear pairs of films rightly, and wrongly makes nitride faster than silica in dilute HF, and Ge slower than Si in H₂O₂."], "members": [{"member": "Si(OH)₃–OSiH₃", "ωB97M-V": 61.2, "PBE0-D3(BJ)": 59.5, "r²SCAN-D4": 52.2, "LC-ωPBE-D3(BJ)": 69.0, "CCSD(T)": 66.0, "ωB97M-V in C-PCM": 50.6}, {"member": "Si(CH₃)(OH)₂–OSiH₃", "ωB97M-V": 64.0, "PBE0-D3(BJ)": 67.0, "r²SCAN-D4": 58.6, "LC-ωPBE-D3(BJ)": 72.3, "ωB97M-V in C-PCM": 58.7}, {"member": "Si(CH₃)₂(OH)–OSiH₃", "ωB97M-V": 66.7, "PBE0-D3(BJ)": 72.8, "r²SCAN-D4": 64.0, "LC-ωPBE-D3(BJ)": 76.5, "ωB97M-V in C-PCM": 62.7}, {"member": "Si(CH₃)₃–OSiH₃", "ωB97M-V": 72.6, "PBE0-D3(BJ)": 81.3, "r²SCAN-D4": 74.5, "LC-ωPBE-D3(BJ)": 83.4, "ωB97M-V in C-PCM": 74.1}], "agreement": {"margin": 4.0, "all methods": {"on_each_member's_sign": {"agree": 4, "disagree": 0}, "on_each_pair's_order": {"agree": 4, "disagree": 0, "too_close_to_tell": 2}}, "PBE0-D3(BJ) against ωB97M-V": {"on_each_member's_sign": {"agree": 4, "disagree": 0}, "on_each_pair's_order": {"agree": 4, "disagree": 0, "too_close_to_tell": 2}, "mean_difference": 4.02, "mean_absolute_difference_as_percent_of_the_mean_size": 7.4, "mean_absolute_difference_in_changes_between_members_as_percent_of_their_mean_size": 93.0}, "r²SCAN-D4 against ωB97M-V": {"on_each_member's_sign": {"agree": 4, "disagree": 0}, "on_each_pair's_order": {"agree": 4, "disagree": 0, "too_close_to_tell": 2}, "mean_difference": -3.8, "mean_absolute_difference_as_percent_of_the_mean_size": 7.2, "mean_absolute_difference_in_changes_between_members_as_percent_of_their_mean_size": 95.9}, "LC-ωPBE-D3(BJ) against ωB97M-V": {"on_each_member's_sign": {"agree": 4, "disagree": 0}, "on_each_pair's_order": {"agree": 4, "disagree": 0, "too_close_to_tell": 2}, "mean_difference": 9.18, "mean_absolute_difference_as_percent_of_the_mean_size": 13.9, "mean_absolute_difference_in_changes_between_members_as_percent_of_their_mean_size": 28.5}, "ωB97M-V in C-PCM against ωB97M-V": {"on_each_member's_sign": {"agree": 4, "disagree": 0}, "on_each_pair's_order": {"agree": 4, "disagree": 0, "too_close_to_tell": 2}, "mean_difference": -4.6, "mean_absolute_difference_as_percent_of_the_mean_size": 8.1, "mean_absolute_difference_in_changes_between_members_as_percent_of_their_mean_size": 101.9}}}]}